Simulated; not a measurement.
{"material": "F-43m BAs(110) on R-3 ZnPtF₆(01-12)", "family": "junctions of semiconductors and insulators", "design": {"substrate": "ZnPtF6", "film": "BAs", "fit": 1}, "method": "One abrupt interface between two stoichiometric slabs in vacuum, at 0 K, with the film strained to the substrate. Indices are on the axes of each space group's standard setting. Each crystal was relaxed beforehand in r²SCAN+rVV10 in VASP. The learned potential PET-MAD ranked its faces and endings, and with D3 chose the arrangement, and but for magnetic metals and some other magnets set the film's thinning and inner displacements and each slab's far face, which DFT holds as they are. r²SCAN+rVV10 in our DFT code (PAW, 480 eV, dipole correction) relaxed up to 6 Å on each side of the interface, and the same atoms of each slab alone, for up to three pairs of endings. The values are those of the pair with the highest work of separation less the cost of its two cuts, which is the potential's less what the bare slabs gain in DFT. Band edges are those of the unstrained bulk crystals in HSE06, plus any spin–orbit shift from r²SCAN in VASP, lined up by the atoms' potentials in each slab's middle, and followed to the interface along any field there.", "check_against_measurements": {"summary": "The valence offsets were compared with published measurements on 103 pairs, whatever face was measured, and the conduction offsets on 40, many of them derived from measured gaps. They were 0.91 and 0.93 eV off (root mean square). Half of the valence offsets were within 0.38 eV, but 19 missed by over 1 eV, and the worst by 3.9 eV. Sorted afterwards, those with a face that is said to be made neutral by a partly filled plane, or with a warning of a field, did no better than predicting no change, and those with a gap of over 6 eV were about 1.2 eV off. The work and the dipole are unchecked. About a fifth of the library was added after this comparison: most of its magnets, ordered alloys and semimetals, every crystal of over 24 atoms, and those with Pr, Nd or a noble gas.", "properties": {"valence offset": {"bar": "missed, with a mean error in a change of 0.92 eV, against a bar of 0.35 and 1.76 for predicting no change", "least_change_taken_as_resolved": "0.95 eV"}, "conduction offset": {"bar": "missed, with a mean error in a change of 0.70 eV, against a bar of 0.35 and 1.42 for predicting no change", "least_change_taken_as_resolved": "0.95 eV"}}}, "known_limit": "Our DFT code often warns that a k-mesh, which is shifted off Γ, lacks the crystal's symmetry. For 107 bulk crystals with that warning, the HSE06 gaps were within 0.1 eV of VASP's. Its effect on the slabs is untested.", "warnings": ["Nothing tests how far the two crystals would react in time, or whether this interface could be grown. Other faces, endings or oxygen contents can give very different values."], "caution": "Some of these results are doubtful; see the notes after them.", "substrate": {"formula": "ZnPtF6", "space_group": "R-3", "lattice_lengths_A": [4.885, 4.885, 13.763], "face": "(01-12)", "cells_in_the_ending": 1, "outer_planes_before_relaxing": "F, F₂ at 1.2 Å, ZnPt at 1.8 Å, F₂ at 2.4 Å (the cut goes through a plane of F₂, and leaves it partly filled, with F)", "on_the_relaxed_bare_face": "each element's outermost atom lies at a depth of 0.0 Å for F, 1.7 Å for Pt and 1.9 Å for Zn", "hse06_gap_eV": 4.27, "r2scan_rvv10_gap_without_spin_orbit_coupling_eV": 2.73, "spin_orbit_coupling_included": true, "bare_ionisation_energy_eV": 10.17, "bare_electron_affinity_eV": 5.9}, "film": {"formula": "BAs", "space_group": "F-43m", "lattice_lengths_A": [4.78, 4.78, 4.78], "face": "(110)", "cells_in_the_ending": 1, "outer_planes_before_relaxing": "BAs, BAs at 1.7 Å", "on_the_relaxed_bare_face": "each element's outermost atom lies at a depth of 0.0 Å for As and 0.5 Å for B", "note": "The lattice lengths are the unstrained crystal's, and the bare levels the strained film's.", "hse06_gap_eV": 1.75, "r2scan_rvv10_gap_without_spin_orbit_coupling_eV": 1.34, "spin_orbit_coupling_included": true, "bare_ionisation_energy_eV": 5.36, "bare_electron_affinity_eV": 3.61}, "fit": "5 cells of BAs(110) on 3 of ZnPtF₆(01-12), with [001] along [2-1-10], in 78.9 Å² and 260 atoms; the film is strained by +2.2% and −4.4% in the plane and −0.1% along its normal", "values": {"valence_offset_eV": 2.21, "conduction_offset_eV": -0.3, "work_of_separation_J_per_m2": 0.83, "shortest_distance_across_A": 1.36, "interface_dipole_eV": -2.59, "alignment": "straddling (type I), with the lower conduction edge in BAs and the higher valence edge in BAs"}, "standard_errors": {}, "definitions": {"valence_offset_eV": "The film's valence edge less the substrate's.", "conduction_offset_eV": "The film's conduction edge less the substrate's.", "work_of_separation_J_per_m2": "The energy to part the interface into two relaxed slabs, with the film still strained.", "shortest_distance_across_A": "The shortest distance between an atom of the substrate and one of the film.", "interface_dipole_eV": "How far joining raises the film's levels against the substrate's, from where a common vacuum level puts them."}, "search": ["the learned potential PET-MAD, with D3's dispersion, relaxed 32 placings, and has a work of separation of 1.05 J/m² for this one", "ZnPtF₆ ends, before relaxing and in one cell of its face, in F, F₂ at 1.2 Å, ZnPt at 1.8 Å, F₂ at 2.4 Å (the cut goes through a plane of F₂, and leaves it partly filled, with F)", "BAs ends, before relaxing and in one cell of its face, in BAs, BAs at 1.7 Å"], "other_endings": [], "bonding": "shortest distance across 1.36 Å (B–F, the film's atom first); contacts within 1.17 times their covalent radii and 0.7 Å of both atoms' shortest: B–F 3.8 per nm² at 1.36–1.42 Å", "structure": {"cell_A": [[4.885, 0.0, 0.0], [0.0, 16.156, 0.0], [0.0, 0.0, 56.0]], "symbols": "F F F Zn Pt F F F F F F Zn Pt F F F F F F Zn Pt F F F F F F Zn Pt F F F F F F Zn Pt F F F F F F Zn Pt F F F F F F Zn Pt F F F F F F Zn Pt F F F F F F Zn Pt F F F F F F Zn Pt F F F F F F Zn Pt F F F F F F Zn Pt F F F F F F Zn Pt F F F F F F Zn Pt F F F F F F Zn Pt F F F B As B As B As B As B As B As B As B As B As B As B As B As B As B As B As B As B As B As B As B As B As B As B As B As B As B As B As B As B As B As B As B As B As B As B As B As B As B As B As B As B As B As B As B As B As B As B As B As B As B As B As B As B As B As B As B As B As B As B As B As B As B As B As B As B As B As B As B As B As B As", "substrate_atoms": 120, "positions_from_the_learned_potential_A": [[3.17, 4.91, 7.14], [0.87, 0.3, 8.31], [1.58, 3.0, 8.29], [0.08, 1.94, 9.05], [2.44, 4.66, 8.86], [3.28, 0.95, 9.42], [4.01, 3.64, 9.39], [1.68, 4.38, 10.68], [0.84, 1.69, 10.83], [3.33, 2.42, 11.96], [4.09, 5.15, 11.98], [2.43, 4.13, 12.53], [0.01, 1.43, 12.58], [0.8, 3.12, 13.14], [1.59, 0.46, 13.15], [4.09, 1.19, 14.33], [3.23, 3.89, 14.4], [0.85, 4.62, 15.57], [1.64, 1.96, 15.59], [0.0, 0.95, 16.16], [2.44, 3.65, 16.16], [3.24, 5.33, 16.74], [4.03, 2.68, 16.76], [1.65, 3.4, 17.93], [0.79, 0.72, 18.0], [3.3, 1.45, 19.18], [4.09, 4.18, 19.19], [2.43, 3.17, 19.73], [0.01, 0.47, 19.76], [0.83, 2.13, 20.39], [1.55, 4.86, 20.41], [4.1, 0.18, 21.54], [3.18, 2.77, 21.65], [1.08, 3.59, 23.12], [1.86, 0.85, 23.2], [0.14, 16.02, 23.21], [2.72, 2.61, 23.52], [3.6, 4.29, 23.92], [4.33, 1.59, 23.96], [2.52, 2.6, 25.66], [3.17, 10.29, 7.14], [0.87, 5.69, 8.31], [1.58, 8.38, 8.29], [0.08, 7.33, 9.05], [2.44, 10.05, 8.86], [3.28, 6.34, 9.42], [4.01, 9.02, 9.39], [1.68, 9.76, 10.68], [0.84, 7.07, 10.83], [3.33, 7.8, 11.96], [4.09, 10.53, 11.98], [2.43, 9.52, 12.53], [0.01, 6.82, 12.58], [0.8, 8.5, 13.14], [1.59, 5.85, 13.15], [4.09, 6.57, 14.33], [3.23, 9.28, 14.4], [0.85, 10.0, 15.57], [1.64, 7.35, 15.59], [0.0, 6.34, 16.16], [2.44, 9.03, 16.16], [3.24, 10.72, 16.74], [4.03, 8.06, 16.76], [1.65, 8.79, 17.93], [0.79, 6.11, 18.0], [3.3, 6.83, 19.18], [4.09, 9.56, 19.19], [2.46, 8.55, 19.8], [4.88, 5.86, 19.75], [0.81, 7.52, 20.37], [1.55, 10.26, 20.42], [4.07, 5.57, 21.5], [3.25, 8.4, 21.59], [1.06, 8.92, 23.25], [1.93, 6.25, 22.99], [0.22, 5.37, 23.12], [2.73, 7.94, 23.63], [3.56, 9.62, 24.25], [4.37, 6.92, 24.04], [2.54, 5.99, 25.69], [3.17, 15.68, 7.14], [0.87, 11.07, 8.31], [1.58, 13.77, 8.29], [0.08, 12.72, 9.05], [2.44, 15.43, 8.86], [3.28, 11.72, 9.42], [4.01, 14.41, 9.39], [1.68, 15.15, 10.68], [0.84, 12.46, 10.83], [3.33, 13.19, 11.96], [4.09, 15.92, 11.98], [2.43, 14.9, 12.53], [0.01, 12.21, 12.58], [0.8, 13.89, 13.14], [1.59, 11.23, 13.15], [4.09, 11.96, 14.33], [3.23, 14.66, 14.4], [0.85, 15.39, 15.57], [1.64, 12.73, 15.59], [0.0, 11.73, 16.16], [2.44, 14.42, 16.16], [3.24, 16.1, 16.74], [4.03, 13.45, 16.76], [1.65, 14.17, 17.93], [0.79, 11.49, 18.0], [3.3, 12.22, 19.18], [4.09, 14.95, 19.19], [2.44, 13.93, 19.74], [0.0, 11.24, 19.75], [0.82, 12.91, 20.38], [1.56, 15.63, 20.42], [4.08, 11.04, 21.53], [3.16, 13.76, 21.74], [1.06, 14.3, 23.27], [1.86, 11.6, 23.05], [0.1, 10.54, 23.17], [2.72, 13.27, 23.57], [3.56, 14.98, 24.14], [4.36, 12.29, 23.93], [2.52, 12.55, 25.64], [3.88, 1.11, 48.32], [2.84, 15.65, 48.86], [1.72, 15.65, 47.03], [0.5, 1.11, 47.02], [4.16, 1.11, 45.32], [2.92, 15.66, 45.34], [1.72, 15.66, 43.65], [0.48, 1.12, 43.65], [4.16, 1.12, 41.96], [2.92, 15.66, 41.96], [1.72, 15.66, 40.27], [0.48, 1.12, 40.27], [4.16, 1.12, 38.58], [2.92, 15.66, 38.58], [1.72, 15.66, 36.9], [0.48, 1.12, 36.89], [4.16, 1.12, 35.21], [2.92, 15.66, 35.21], [1.72, 15.66, 33.52], [0.48, 1.12, 33.52], [4.16, 1.12, 31.83], [2.92, 15.66, 31.83], [1.71, 15.65, 30.16], [0.47, 1.12, 30.15], [4.14, 1.13, 28.46], [2.94, 15.65, 28.48], [1.43, 15.64, 27.16], [0.4, 1.09, 26.76], [3.88, 4.34, 48.32], [2.84, 2.73, 48.86], [1.72, 2.73, 47.03], [0.5, 4.35, 47.02], [4.16, 4.34, 45.32], [2.92, 2.73, 45.34], [1.72, 2.73, 43.65], [0.48, 4.35, 43.65], [4.16, 4.35, 41.96], [2.92, 2.73, 41.96], [1.72, 2.73, 40.27], [0.48, 4.35, 40.27], [4.16, 4.35, 38.58], [2.92, 2.73, 38.58], [1.72, 2.73, 36.9], [0.48, 4.35, 36.89], [4.16, 4.35, 35.21], [2.92, 2.73, 35.21], [1.72, 2.73, 33.52], [0.48, 4.35, 33.52], [4.16, 4.35, 31.83], [2.92, 2.73, 31.83], [1.72, 2.74, 30.14], [0.47, 4.35, 30.14], [4.17, 4.34, 28.42], [2.91, 2.74, 28.46], [1.63, 2.71, 26.82], [0.43, 4.34, 26.73], [3.88, 7.58, 48.32], [2.84, 5.96, 48.86], [1.72, 5.96, 47.03], [0.5, 7.58, 47.02], [4.16, 7.58, 45.32], [2.92, 5.96, 45.34], [1.72, 5.96, 43.65], [0.48, 7.58, 43.65], [4.16, 7.58, 41.96], [2.92, 5.96, 41.96], [1.72, 5.96, 40.27], [0.48, 7.58, 40.27], [4.16, 7.58, 38.58], [2.92, 5.96, 38.58], [1.72, 5.96, 36.9], [0.48, 7.58, 36.89], [4.16, 7.58, 35.21], [2.92, 5.96, 35.21], [1.72, 5.96, 33.52], [0.48, 7.58, 33.52], [4.16, 7.58, 31.83], [2.92, 5.96, 31.83], [1.72, 5.95, 30.15], [0.48, 7.58, 30.15], [4.15, 7.56, 28.46], [2.91, 5.95, 28.48], [1.7, 5.95, 26.78], [0.44, 7.58, 26.77], [3.88, 10.81, 48.32], [2.84, 9.19, 48.86], [1.72, 9.19, 47.03], [0.5, 10.81, 47.02], [4.16, 10.81, 45.32], [2.92, 9.19, 45.34], [1.72, 9.19, 43.65], [0.48, 10.81, 43.65], [4.16, 10.81, 41.96], [2.92, 9.19, 41.96], [1.72, 9.19, 40.27], [0.48, 10.81, 40.27], [4.16, 10.81, 38.58], [2.92, 9.19, 38.58], [1.72, 9.19, 36.9], [0.48, 10.81, 36.89], [4.16, 10.81, 35.21], [2.92, 9.19, 35.21], [1.72, 9.19, 33.52], [0.48, 10.81, 33.52], [4.16, 10.81, 31.83], [2.92, 9.19, 31.83], [1.72, 9.2, 30.15], [0.47, 10.81, 30.14], [4.18, 10.83, 28.42], [2.96, 9.2, 28.45], [1.46, 9.2, 27.12], [0.44, 10.82, 26.68], [3.88, 14.04, 48.32], [2.84, 12.42, 48.86], [1.72, 12.42, 47.03], [0.5, 14.04, 47.02], [4.16, 14.04, 45.32], [2.92, 12.42, 45.34], [1.72, 12.42, 43.65], [0.48, 14.04, 43.65], [4.16, 14.04, 41.96], [2.92, 12.43, 41.96], [1.72, 12.42, 40.27], [0.48, 14.04, 40.27], [4.16, 14.04, 38.58], [2.92, 12.43, 38.58], [1.72, 12.42, 36.9], [0.48, 14.04, 36.89], [4.16, 14.04, 35.21], [2.92, 12.43, 35.21], [1.72, 12.42, 33.52], [0.48, 14.04, 33.52], [4.16, 14.04, 31.83], [2.92, 12.43, 31.83], [1.72, 12.42, 30.14], [0.47, 14.04, 30.15], [4.15, 14.02, 28.47], [2.92, 12.42, 28.45], [1.66, 12.46, 26.81], [0.39, 14.04, 26.74]], "relaxed_positions_A": [[3.17, 4.91, 7.14], [0.87, 0.3, 8.31], [1.58, 3.0, 8.29], [0.08, 1.94, 9.05], [2.44, 4.66, 8.86], [3.28, 0.95, 9.42], [4.01, 3.64, 9.39], [1.68, 4.38, 10.68], [0.84, 1.69, 10.83], [3.33, 2.42, 11.96], [4.09, 5.15, 11.98], [2.43, 4.13, 12.53], [0.01, 1.43, 12.58], [0.8, 3.12, 13.14], [1.59, 0.46, 13.15], [4.09, 1.19, 14.33], [3.23, 3.89, 14.4], [0.85, 4.62, 15.57], [1.64, 1.96, 15.59], [0.0, 0.95, 16.16], [2.44, 3.65, 16.16], [3.24, 5.33, 16.74], [4.03, 2.68, 16.76], [1.65, 3.4, 17.93], [0.79, 0.72, 18.0], [3.3, 1.45, 19.18], [4.09, 4.18, 19.19], [2.43, 3.17, 19.76], [-0.01, 0.47, 19.75], [0.79, 2.14, 20.35], [1.54, 4.87, 20.38], [4.07, 0.24, 21.5], [3.15, 2.86, 21.58], [0.95, 3.65, 23.07], [1.71, 0.9, 23.13], [-0.01, 16.06, 23.24], [2.57, 2.64, 23.5], [3.45, 4.32, 23.94], [4.19, 1.62, 23.96], [2.58, 2.58, 25.78], [3.17, 10.29, 7.14], [0.87, 5.69, 8.31], [1.58, 8.38, 8.29], [0.08, 7.33, 9.05], [2.44, 10.05, 8.86], [3.28, 6.34, 9.42], [4.01, 9.02, 9.39], [1.68, 9.76, 10.68], [0.84, 7.07, 10.83], [3.33, 7.8, 11.96], [4.09, 10.53, 11.98], [2.43, 9.52, 12.53], [0.01, 6.82, 12.58], [0.8, 8.5, 13.14], [1.59, 5.85, 13.15], [4.09, 6.57, 14.33], [3.23, 9.28, 14.4], [0.85, 10.0, 15.57], [1.64, 7.35, 15.59], [0.0, 6.34, 16.16], [2.44, 9.03, 16.16], [3.24, 10.72, 16.74], [4.03, 8.06, 16.76], [1.65, 8.79, 17.93], [0.79, 6.11, 18.0], [3.3, 6.83, 19.18], [4.09, 9.56, 19.19], [2.46, 8.55, 19.84], [4.87, 5.86, 19.75], [0.8, 7.52, 20.35], [1.54, 10.27, 20.39], [4.04, 5.59, 21.48], [3.25, 8.4, 21.59], [0.9, 8.99, 23.18], [1.74, 6.3, 23.04], [0.04, 5.41, 23.2], [2.54, 8.0, 23.64], [3.38, 9.68, 24.24], [4.18, 6.99, 24.07], [2.6, 5.9, 25.79], [3.17, 15.68, 7.14], [0.87, 11.07, 8.31], [1.58, 13.77, 8.29], [0.08, 12.72, 9.05], [2.44, 15.43, 8.86], [3.28, 11.72, 9.42], [4.01, 14.41, 9.39], [1.68, 15.15, 10.68], [0.84, 12.46, 10.83], [3.33, 13.19, 11.96], [4.09, 15.92, 11.98], [2.43, 14.9, 12.53], [0.01, 12.21, 12.58], [0.8, 13.89, 13.14], [1.59, 11.23, 13.15], [4.09, 11.96, 14.33], [3.23, 14.66, 14.4], [0.85, 15.39, 15.57], [1.64, 12.73, 15.59], [0.0, 11.73, 16.16], [2.44, 14.42, 16.16], [3.24, 16.1, 16.74], [4.03, 13.45, 16.76], [1.65, 14.17, 17.93], [0.79, 11.49, 18.0], [3.3, 12.22, 19.18], [4.09, 14.95, 19.19], [2.45, 13.93, 19.8], [-0.01, 11.25, 19.76], [0.8, 12.91, 20.35], [1.55, 15.65, 20.38], [4.07, 11.03, 21.51], [3.19, 13.81, 21.61], [0.93, 14.38, 23.14], [1.72, 11.66, 23.06], [-0.04, 10.66, 23.27], [2.57, 13.36, 23.56], [3.4, 15.06, 24.15], [4.22, 12.38, 23.95], [2.56, 12.34, 25.77], [3.92, 1.04, 48.42], [2.88, 15.58, 48.96], [1.76, 15.58, 47.13], [0.54, 1.04, 47.12], [4.2, 1.04, 45.42], [2.95, 15.58, 45.44], [1.76, 15.58, 43.75], [0.52, 1.04, 43.75], [4.2, 1.04, 42.06], [2.96, 15.58, 42.06], [1.76, 15.58, 40.37], [0.52, 1.04, 40.37], [4.2, 1.04, 38.69], [2.96, 15.58, 38.68], [1.76, 15.58, 37.0], [0.52, 1.04, 37.0], [4.2, 1.04, 35.31], [2.96, 15.58, 35.31], [1.76, 15.58, 33.62], [0.52, 1.04, 33.62], [4.2, 1.04, 31.93], [2.96, 15.58, 31.93], [1.75, 15.58, 30.26], [0.51, 1.05, 30.24], [4.21, 1.05, 28.54], [2.99, 15.57, 28.58], [1.48, 15.56, 27.31], [0.41, 0.99, 26.76], [3.92, 4.27, 48.42], [2.88, 2.66, 48.96], [1.76, 2.66, 47.13], [0.54, 4.27, 47.12], [4.2, 4.27, 45.42], [2.95, 2.66, 45.44], [1.76, 2.66, 43.75], [0.52, 4.28, 43.75], [4.2, 4.28, 42.06], [2.96, 2.66, 42.06], [1.76, 2.66, 40.37], [0.52, 4.28, 40.37], [4.2, 4.28, 38.69], [2.96, 2.66, 38.68], [1.76, 2.66, 37.0], [0.52, 4.28, 37.0], [4.2, 4.28, 35.31], [2.96, 2.66, 35.31], [1.76, 2.66, 33.62], [0.52, 4.28, 33.62], [4.2, 4.28, 31.93], [2.96, 2.66, 31.93], [1.75, 2.66, 30.24], [0.51, 4.27, 30.24], [4.21, 4.27, 28.51], [2.94, 2.65, 28.56], [1.69, 2.63, 26.88], [0.45, 4.26, 26.81], [3.92, 7.5, 48.42], [2.88, 5.89, 48.96], [1.76, 5.89, 47.13], [0.54, 7.51, 47.12], [4.2, 7.5, 45.42], [2.95, 5.89, 45.44], [1.76, 5.89, 43.75], [0.52, 7.51, 43.75], [4.2, 7.51, 42.06], [2.96, 5.89, 42.06], [1.76, 5.89, 40.37], [0.52, 7.51, 40.37], [4.2, 7.51, 38.69], [2.96, 5.89, 38.68], [1.76, 5.89, 37.0], [0.52, 7.51, 37.0], [4.2, 7.51, 35.31], [2.96, 5.89, 35.31], [1.76, 5.89, 33.62], [0.52, 7.51, 33.62], [4.2, 7.51, 31.93], [2.96, 5.89, 31.93], [1.75, 5.89, 30.24], [0.52, 7.51, 30.24], [4.2, 7.5, 28.53], [2.95, 5.89, 28.58], [1.76, 5.87, 26.86], [0.49, 7.53, 26.8], [3.92, 10.74, 48.42], [2.88, 9.12, 48.96], [1.76, 9.12, 47.13], [0.54, 10.74, 47.12], [4.2, 10.74, 45.42], [2.95, 9.12, 45.44], [1.76, 9.12, 43.75], [0.52, 10.74, 43.75], [4.2, 10.74, 42.06], [2.96, 9.12, 42.06], [1.76, 9.12, 40.37], [0.52, 10.74, 40.37], [4.2, 10.74, 38.69], [2.96, 9.12, 38.68], [1.76, 9.12, 37.0], [0.52, 10.74, 37.0], [4.2, 10.74, 35.31], [2.96, 9.12, 35.31], [1.76, 9.12, 33.62], [0.52, 10.74, 33.62], [4.2, 10.74, 31.93], [2.96, 9.12, 31.93], [1.76, 9.13, 30.25], [0.52, 10.75, 30.24], [4.23, 10.76, 28.53], [3.0, 9.14, 28.57], [1.49, 9.16, 27.28], [0.4, 10.73, 26.72], [3.92, 13.97, 48.42], [2.88, 12.35, 48.96], [1.76, 12.35, 47.13], [0.54, 13.97, 47.12], [4.2, 13.97, 45.42], [2.95, 12.35, 45.44], [1.76, 12.35, 43.75], [0.52, 13.97, 43.75], [4.2, 13.97, 42.06], [2.96, 12.35, 42.06], [1.76, 12.35, 40.37], [0.52, 13.97, 40.37], [4.2, 13.97, 38.69], [2.96, 12.35, 38.68], [1.76, 12.35, 37.0], [0.52, 13.97, 37.0], [4.2, 13.97, 35.31], [2.96, 12.35, 35.31], [1.76, 12.35, 33.62], [0.52, 13.97, 33.62], [4.2, 13.97, 31.93], [2.96, 12.35, 31.93], [1.76, 12.35, 30.25], [0.52, 13.96, 30.24], [4.22, 13.95, 28.55], [2.94, 12.35, 28.56], [1.73, 12.33, 26.89], [0.43, 13.96, 26.77]], "largest_force_eV_per_A": 0.025}, "notes_on_the_results": {"warnings": ["ZnPtF₆'s bare levels, and so the dipole, are those of its partly filled plane, and may be far from a real surface's. So may the line-up, where the crystals hardly bond.", "The joined cell has next to no gap in r²SCAN, so the offsets depend on how the states there are filled.", "The joined cell has rearranged, moving an atom of F in ZnPtF₆ by 2.3 Å, and another search could end elsewhere.", "The crystals have begun to react or mix, and the values include that. These atoms have lost at least half of their shortest bonds to their own crystal, and are bonded to the other: 1 F of ZnPtF₆ (from Pt to B)."]}, "run_times": ["structure search with the learned potential PET-MAD and D3 (260 atoms): 1,173 s on 16 vCPUs (AMD EPYC).", "r²SCAN+rVV10 potentials and edges of a bulk crystal in our DFT code, 2 runs (2 to 8 atoms): 4 to 7 s each on 16 vCPUs (AMD EPYC).", "HSE06 band edges of a bulk crystal in our DFT code, 2 runs (2 to 8 atoms): 8 to 16 s each on 16 vCPUs (Intel Xeon).", "r²SCAN+rVV10 relaxation of a slab in our DFT code, 4 runs (120 to 260 atoms): 199 to 3,873 s each on 16 vCPUs (Intel Xeon).", "r²SCAN+rVV10 single point of a slab in our DFT code, 3 runs (120 to 260 atoms): 79 to 630 s each on 16 vCPUs (Intel Xeon)."]}